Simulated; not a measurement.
{"material": "C2/c Bi₂Se₃O₁₀(110) on P2₁/c PrCuS₂(110)", "family": "junctions of semiconductors and insulators", "design": {"substrate": "PrCuS2", "film": "Bi2Se3O10", "fit": 1}, "method": "One abrupt interface between two stoichiometric slabs in vacuum, at 0 K, with the film strained to the substrate. Indices are on the axes of each space group's standard setting. Each crystal was relaxed beforehand in r²SCAN+rVV10 in VASP. The learned potential PET-MAD ranked its faces and endings, and with D3 chose the arrangement, and but for magnetic metals and some other magnets set the film's thinning and inner displacements and each slab's far face, which DFT holds as they are. r²SCAN+rVV10 in our DFT code (PAW, 480 eV, dipole correction) relaxed up to 6 Å on each side of the interface, and the same atoms of each slab alone, for up to three pairs of endings. The values are those of the pair with the highest work of separation less the cost of its two cuts, which is the potential's less what the bare slabs gain in DFT. Band edges are those of the unstrained bulk crystals in HSE06, plus any spin–orbit shift, lined up by the atoms' potentials in each slab's middle, and followed to the interface along any field there. The spin–orbit shifts of Bi₂Se₃O₁₀ are HSE06's own, on that build. They're how far the whole zone's edges move, against the mean potential, when the coupling is turned on. The spin–orbit shifts of PrCuS₂ are from r²SCAN in VASP.", "check_against_measurements": {"summary": "The valence offsets were compared with published measurements on 103 pairs, whatever face was measured, and the conduction offsets on 40, many of them derived from measured gaps. They were 0.91 and 0.93 eV off (root mean square). Half of the valence offsets were within 0.38 eV, but 19 missed by over 1 eV, and the worst by 3.9 eV. Sorted afterwards, those with a face that is said to be made neutral by a partly filled plane, or with a warning of a field, did no better than predicting no change, and those with a gap of over 6 eV were about 1.2 eV off. The work and the dipole are unchecked. About a fifth of the library was added after this comparison: most of its magnets, ordered alloys and semimetals, every crystal of over 24 atoms, and those with Pr, Nd or a noble gas.", "properties": {"valence offset": {"bar": "missed, with a mean error in a change of 0.92 eV, against a bar of 0.35 and 1.76 for predicting no change", "least_change_taken_as_resolved": "0.95 eV"}, "conduction offset": {"bar": "missed, with a mean error in a change of 0.70 eV, against a bar of 0.35 and 1.42 for predicting no change", "least_change_taken_as_resolved": "0.95 eV"}}}, "known_limit": "Our DFT code often warns that a k-mesh, which is shifted off Γ, lacks the crystal's symmetry. For 107 bulk crystals with that warning, the HSE06 gaps were within 0.1 eV of VASP's. Its effect on the slabs is untested.", "warnings": ["The 4f electrons of Pr are held in the core, as for a trivalent atom, by pslibrary's PAW files with an added f projector that was set by agreement with VASP.", "In real PrCuS₂, 4f levels can lie inside this gap, which may then be narrower, and neither code has them.", "Only those faces of Bi₂Se₃O₁₀ that have small cells were tried, so it may have one of lower energy.", "Nothing tests how far the two crystals would react in time, or whether this interface could be grown. Other faces, endings or oxygen contents can give very different values."], "caution": "Some of these results are doubtful; see the notes after them.", "substrate": {"formula": "PrCuS2", "space_group": "P2_1/c", "lattice_lengths_A": [6.531, 7.22, 6.86], "face": "(110)", "cells_in_the_ending": 1, "outer_planes_before_relaxing": "S, Pr at 0.5 Å, PrCuS at 1.1 Å, S₂ at 1.5 Å (the cut goes through a plane of S₂, and leaves it partly filled, with S)", "on_the_relaxed_bare_face": "each element's outermost atom lies at a depth of 0.0 Å for S, 0.8 Å for Pr and 1.3 Å for Cu", "hse06_gap_eV": 2.06, "r2scan_rvv10_gap_without_spin_orbit_coupling_eV": 1.37, "spin_orbit_coupling_included": true, "bare_ionisation_energy_eV": 4.88, "bare_electron_affinity_eV": 2.82}, "film": {"formula": "Bi2Se3O10", "space_group": "C2/c", "lattice_lengths_A": [15.754, 7.417, 8.029], "face": "(110)", "cells_in_the_ending": 1, "outer_planes_before_relaxing": "O, O at 0.3 Å, Se at 0.6 Å, O at 1.0 Å (the cut goes through a plane of O₂, and leaves it partly filled, with O)", "on_the_relaxed_bare_face": "each element's outermost atom lies at a depth of 0.0 Å for O, 0.4 Å for Se and 1.9 Å for Bi", "note": "The lattice lengths are the unstrained crystal's, and the bare levels the strained film's.", "hse06_gap_eV": 4.45, "r2scan_rvv10_gap_without_spin_orbit_coupling_eV": 3.95, "spin_orbit_coupling_included": true, "bare_ionisation_energy_eV": 7.93, "bare_electron_affinity_eV": 3.48}, "fit": "2 cells of Bi₂Se₃O₁₀(110) on 2 of PrCuS₂(110), with [1-12] along [1-10], in 133.0 Å² and 340 atoms; the film is strained by +1.8% and −0.3% in the plane and −0.6% along its normal", "values": {"valence_offset_eV": -3.44, "conduction_offset_eV": -1.05, "work_of_separation_J_per_m2": 0.58, "shortest_distance_across_A": 2.4, "interface_dipole_eV": -0.39, "alignment": "staggered (type II), with the lower conduction edge in Bi₂Se₃O₁₀ and the higher valence edge in PrCuS₂"}, "standard_errors": {}, "definitions": {"valence_offset_eV": "The film's valence edge less the substrate's.", "conduction_offset_eV": "The film's conduction edge less the substrate's.", "work_of_separation_J_per_m2": "The energy to part the interface into two relaxed slabs, with the film still strained.", "shortest_distance_across_A": "The shortest distance between an atom of the substrate and one of the film.", "interface_dipole_eV": "How far joining raises the film's levels against the substrate's, from where a common vacuum level puts them."}, "search": ["the learned potential PET-MAD, with D3's dispersion, relaxed 32 placings, and has a work of separation of 0.83 J/m² for this one", "PrCuS₂ ends, before relaxing and in one cell of its face, in S, Pr at 0.5 Å, PrCuS at 1.1 Å, S₂ at 1.5 Å (the cut goes through a plane of S₂, and leaves it partly filled, with S)", "Bi₂Se₃O₁₀ ends, before relaxing and in one cell of its face, in O, O at 0.3 Å, Se at 0.6 Å, O at 1.0 Å (the cut goes through a plane of O₂, and leaves it partly filled, with O)", "the potential has no spin, and was given La in place of Pr"], "other_endings": [], "bonding": "shortest distance across 2.40 Å (O–Cu, the film's atom first); contacts within 1.17 times their covalent radii and 0.7 Å of both atoms' shortest: O–Pr 6.0 per nm² at 2.47–3.02 Å, Se–S 0.8 per nm² at 2.49 Å, Bi–S 0.8 per nm² at 2.62 Å, Se–Pr 0.8 per nm² at 3.39 Å", "structure": {"cell_A": [[-0.903, 9.694, 0.0], [-13.72, 0.0, 0.0], [0.0, 0.0, 57.6]], "symbols": "S Pr Cu Pr S S S Cu Cu S S S Pr Cu Pr S S Pr Cu Pr S S S Cu Cu S S S Pr Cu Pr S S Pr Cu Pr S S S Cu Cu S S S Pr Cu Pr S S Pr Cu Pr S S S Cu Cu S S S Pr Cu Pr S S Pr Cu Pr S S S Cu Cu S S S Pr Cu Pr S S Pr Cu Pr S S S Cu Cu S S S Pr Cu Pr S S Pr Cu Pr S S S Cu Cu S S S Pr Cu Pr S S Pr Cu Pr S S S Cu Cu S S S Pr Cu Pr S S Pr Cu Pr S S S Cu Cu S S S Pr Cu Pr S S Pr Cu Pr S S S Cu Cu S S S Pr Cu Pr S O O Se O Bi Se O O O O Se O O O Bi Bi O O O Se O O O O Se Bi O Se O O O O Se O Bi Se O O O O Se O O O Bi Bi O O O Se O O O O Se Bi O Se O O O O Se O Bi Se O O O O Se O O O Bi Bi O O O Se O O O O Se Bi O Se O O O O Se O Bi Se O O O O Se O O O Bi Bi O O O Se O O O O Se Bi O Se O O O O Se O Bi Se O O O O Se O O O Bi Bi O O O Se O O O O Se Bi O Se O O O O Se O Bi Se O O O O Se O O O Bi Bi O O O Se O O O O Se Bi O Se O O", "substrate_atoms": 160, "positions_from_the_learned_potential_A": [[-3.11, 1.75, 6.52], [-3.25, 8.68, 7.33], [-1.33, 1.84, 7.86], [-3.43, 4.35, 7.82], [-6.6, 0.21, 7.84], [-5.22, 6.69, 7.72], [-1.73, 6.49, 8.15], [-4.71, 1.4, 8.05], [-5.87, 8.52, 9.12], [-1.52, 3.29, 9.56], [-5.0, 3.01, 9.67], [-3.77, 9.38, 9.89], [-6.58, 5.46, 9.99], [-2.43, 7.47, 10.13], [-13.78, 1.04, 10.61], [-7.15, 7.99, 11.12], [-3.88, 5.97, 11.43], [-3.18, 3.23, 11.97], [-1.75, 6.46, 12.44], [-4.43, 8.59, 12.54], [-0.45, 4.52, 12.74], [-5.14, 1.29, 12.81], [-1.71, 1.03, 13.05], [-5.18, 5.47, 13.33], [-5.83, 3.1, 14.1], [-2.44, 7.54, 14.37], [-5.87, 7.27, 14.61], [-3.7, 4.04, 14.69], [-7.49, 9.67, 14.88], [-2.4, 2.11, 14.98], [-1.0, 5.33, 15.45], [-0.27, 2.59, 15.99], [-3.88, 0.6, 16.25], [-4.06, 7.54, 16.79], [-1.75, 1.08, 17.26], [-4.43, 3.21, 17.36], [-1.36, 8.84, 17.55], [-6.04, 5.61, 17.63], [-2.61, 5.34, 17.87], [-5.18, 0.09, 18.14], [-6.73, 7.41, 18.92], [-2.44, 2.16, 19.19], [-5.87, 1.89, 19.43], [-4.6, 8.36, 19.51], [-0.63, 4.29, 19.7], [-3.3, 6.42, 19.8], [-1.9, 9.65, 20.27], [-1.17, 6.9, 20.81], [-4.79, 4.91, 21.07], [-4.06, 2.17, 21.61], [-2.65, 5.39, 22.08], [-5.33, 7.52, 22.18], [-1.36, 3.46, 22.37], [-6.04, 0.23, 22.45], [-3.52, 9.66, 22.69], [-6.08, 4.41, 22.96], [-6.73, 2.03, 23.73], [-3.34, 6.47, 24.01], [-6.77, 6.21, 24.25], [-4.6, 2.98, 24.32], [-1.53, 8.61, 24.52], [-3.3, 1.04, 24.62], [-1.91, 4.29, 25.17], [-1.2, 1.53, 25.6], [-5.67, 9.23, 25.94], [-4.98, 6.48, 26.56], [-3.56, 9.69, 26.95], [-5.32, 2.07, 27.16], [-2.21, 7.78, 27.14], [-6.92, 4.52, 27.4], [-3.51, 4.27, 27.68], [-7.08, 8.74, 27.91], [-13.86, 6.01, 28.89], [-3.34, 0.97, 28.93], [-6.79, 0.85, 29.2], [-5.38, 7.33, 29.25], [-1.58, 3.04, 29.4], [-3.89, 5.55, 29.54], [-2.68, 8.5, 29.8], [-1.7, 5.75, 30.4], [-9.97, 1.75, 6.52], [-10.11, 8.68, 7.33], [-8.19, 1.84, 7.86], [-10.29, 4.35, 7.82], [-13.46, 0.21, 7.84], [-12.08, 6.69, 7.72], [-8.59, 6.49, 8.15], [-11.57, 1.4, 8.05], [-12.73, 8.52, 9.12], [-8.38, 3.29, 9.56], [-11.86, 3.01, 9.67], [-10.63, 9.38, 9.89], [-13.44, 5.46, 9.99], [-9.29, 7.47, 10.13], [-6.92, 1.04, 10.61], [-14.01, 7.99, 11.12], [-10.74, 5.97, 11.43], [-10.04, 3.23, 11.97], [-8.61, 6.46, 12.44], [-11.29, 8.59, 12.54], [-7.31, 4.52, 12.74], [-12.0, 1.29, 12.81], [-8.57, 1.03, 13.05], [-12.04, 5.47, 13.33], [-12.69, 3.1, 14.1], [-9.3, 7.54, 14.37], [-12.73, 7.27, 14.61], [-10.56, 4.04, 14.69], [-14.35, 9.67, 14.88], [-9.26, 2.11, 14.98], [-7.86, 5.33, 15.45], [-7.13, 2.59, 15.99], [-10.74, 0.6, 16.25], [-10.92, 7.54, 16.79], [-8.61, 1.08, 17.26], [-11.29, 3.21, 17.36], [-8.22, 8.84, 17.55], [-12.9, 5.61, 17.63], [-9.47, 5.34, 17.87], [-12.04, 0.09, 18.14], [-13.59, 7.41, 18.92], [-9.3, 2.16, 19.19], [-12.73, 1.89, 19.43], [-11.46, 8.36, 19.51], [-7.49, 4.29, 19.7], [-10.16, 6.42, 19.8], [-8.76, 9.65, 20.27], [-8.03, 6.9, 20.81], [-11.65, 4.91, 21.07], [-10.92, 2.17, 21.61], [-9.51, 5.39, 22.08], [-12.19, 7.52, 22.18], [-8.22, 3.46, 22.37], [-12.9, 0.23, 22.45], [-10.38, 9.66, 22.69], [-12.94, 4.41, 22.96], [-13.59, 2.03, 23.73], [-10.2, 6.47, 24.01], [-13.63, 6.21, 24.25], [-11.46, 2.98, 24.32], [-8.39, 8.61, 24.52], [-10.16, 1.04, 24.62], [-8.71, 4.29, 25.15], [-8.04, 1.53, 25.59], [-12.52, 9.2, 25.81], [-11.83, 6.48, 26.42], [-10.42, 9.62, 26.9], [-12.12, 2.08, 27.01], [-9.08, 7.81, 27.22], [-13.78, 4.41, 27.36], [-10.38, 4.28, 27.49], [-13.82, 8.66, 27.76], [-7.32, 6.23, 28.88], [-10.17, 1.05, 28.73], [-13.57, 0.81, 29.02], [-12.2, 7.41, 29.1], [-8.5, 3.2, 29.4], [-10.59, 5.84, 29.08], [-9.79, 8.71, 30.23], [-8.91, 5.92, 30.46], [-2.64, 8.07, 51.08], [-10.57, 1.04, 50.49], [-9.01, 1.56, 50.69], [-13.64, 9.19, 49.75], [-2.1, 9.16, 49.18], [-12.38, 8.01, 49.66], [-2.41, 1.96, 49.34], [-13.23, 6.62, 49.23], [-0.83, 4.24, 49.33], [-8.71, 1.92, 48.96], [-1.22, 2.8, 48.62], [-4.42, 8.74, 48.54], [-13.66, 1.75, 48.59], [-11.7, 8.63, 48.19], [-11.33, 1.13, 48.06], [-7.17, 1.05, 47.53], [-1.09, 8.2, 47.22], [-4.88, 0.81, 46.88], [-1.52, 3.27, 47.05], [-4.68, 9.28, 46.99], [-9.64, 0.89, 46.49], [-11.59, 3.12, 46.16], [-12.39, 0.38, 46.13], [-2.4, 0.31, 46.42], [-14.39, 8.89, 45.68], [-10.72, 7.6, 45.64], [-13.31, 7.6, 45.19], [-9.95, 1.24, 44.81], [-7.56, 9.49, 44.75], [-8.45, 1.99, 44.51], [-1.57, 2.29, 44.45], [-10.68, 9.34, 44.21], [-13.8, 3.04, 44.15], [-4.03, 1.54, 43.76], [-13.92, 6.41, 43.33], [-2.97, 0.23, 43.18], [-1.09, 8.97, 42.86], [-11.56, 4.0, 42.81], [-11.89, 1.18, 42.58], [-0.41, 3.38, 42.45], [-13.59, 9.58, 41.93], [-8.49, 1.04, 41.91], [-12.61, 8.26, 41.71], [-2.55, 0.94, 41.68], [-10.17, 8.04, 41.45], [-12.46, 3.18, 40.93], [-12.77, 5.44, 40.7], [-10.02, 2.97, 40.68], [-13.23, 0.49, 40.48], [-9.04, 1.64, 40.46], [-1.19, 3.0, 39.93], [-9.84, 0.35, 39.81], [-11.07, 7.22, 39.57], [-1.42, 7.1, 39.52], [-12.34, 6.15, 39.2], [-2.3, 9.65, 39.05], [-4.88, 9.69, 38.62], [-1.52, 3.33, 38.24], [-11.95, 1.88, 38.18], [-13.74, 4.08, 37.94], [-14.18, 9.22, 37.88], [-1.34, 1.73, 37.64], [-11.78, 0.28, 37.58], [-2.91, 8.47, 37.19], [-11.87, 3.66, 36.85], [-1.83, 7.16, 36.65], [-12.77, 5.89, 36.08], [-9.47, 1.22, 36.22], [-11.04, 8.01, 35.88], [-12.09, 0.65, 35.89], [-11.68, 6.68, 35.13], [-0.37, 2.74, 34.49], [-3.16, 0.83, 35.49], [-1.45, 7.81, 35.11], [-0.73, 0.47, 35.09], [-10.54, 0.2, 34.3], [-10.77, 2.5, 33.86], [-7.67, 0.13, 34.31], [-12.37, 7.27, 33.76], [-0.7, 3.63, 33.14], [-12.77, 0.17, 33.52], [-1.13, 2.68, 31.88], [-1.87, 0.05, 33.24], [-13.17, 4.64, 32.76], [-10.23, 3.51, 32.62], [-0.89, 6.84, 32.7], [-9.35, 2.41, 31.65], [-12.58, 0.36, 31.76], [-11.88, 9.56, 31.76], [-14.37, 8.63, 31.35], [-9.05, 3.22, 51.08], [-4.16, 5.89, 50.49], [-2.6, 6.41, 50.69], [-6.32, 4.34, 49.75], [-8.51, 4.31, 49.18], [-5.07, 3.16, 49.66], [-9.72, 6.81, 49.34], [-5.91, 1.77, 49.23], [-8.14, 9.09, 49.33], [-2.3, 6.77, 48.96], [-8.53, 7.65, 48.62], [-10.83, 3.9, 48.54], [-7.25, 6.6, 48.59], [-4.38, 3.78, 48.19], [-4.92, 5.98, 48.06], [-0.76, 5.9, 47.53], [-7.49, 3.36, 47.22], [-12.2, 5.66, 46.88], [-8.83, 8.12, 47.05], [-11.09, 4.44, 46.99], [-3.23, 5.74, 46.49], [-5.18, 7.97, 46.16], [-5.98, 5.23, 46.13], [-9.72, 5.16, 46.42], [-7.08, 4.05, 45.68], [-3.41, 2.75, 45.64], [-6.0, 2.75, 45.19], [-3.54, 6.09, 44.81], [-13.97, 4.64, 44.75], [-2.04, 6.84, 44.51], [-8.88, 7.14, 44.45], [-3.36, 4.49, 44.21], [-7.39, 7.89, 44.15], [-11.34, 6.38, 43.76], [-6.6, 1.57, 43.33], [-10.29, 5.08, 43.18], [-7.5, 4.12, 42.86], [-5.15, 8.85, 42.81], [-5.48, 6.03, 42.58], [-7.72, 8.23, 42.45], [-6.28, 4.73, 41.93], [-2.09, 5.89, 41.91], [-5.29, 3.41, 41.71], [-9.86, 5.78, 41.68], [-2.86, 3.2, 41.45], [-6.06, 8.03, 40.93], [-5.46, 0.6, 40.7], [-3.62, 7.81, 40.68], [-6.82, 5.33, 40.48], [-2.63, 6.49, 40.46], [-8.5, 7.85, 39.93], [-3.43, 5.19, 39.81], [-3.76, 2.37, 39.57], [-7.82, 2.25, 39.52], [-5.03, 1.3, 39.2], [-8.71, 4.8, 39.05], [-11.29, 4.84, 38.62], [-8.83, 8.18, 38.24], [-5.54, 6.73, 38.18], [-7.33, 8.93, 37.94], [-6.87, 4.38, 37.88], [-8.66, 6.58, 37.64], [-5.37, 5.13, 37.58], [-9.32, 3.62, 37.19], [-5.43, 8.53, 36.85], [-8.27, 2.24, 36.74], [-5.54, 1.32, 36.31], [-2.97, 5.97, 36.28], [-3.89, 3.43, 35.67], [-5.74, 5.59, 35.9], [-4.4, 1.9, 35.29], [-7.53, 7.34, 34.04], [-10.49, 5.55, 34.85], [-7.65, 3.0, 35.29], [-8.09, 5.29, 35.12], [-4.11, 5.4, 34.38], [-4.39, 7.79, 34.43], [-1.93, 4.69, 33.54], [-4.91, 1.91, 33.71], [-8.39, 8.54, 33.28], [-6.26, 4.6, 33.47], [-9.9, 8.05, 32.86], [-8.76, 4.18, 33.28], [-7.68, 9.07, 31.89], [-4.1, 8.69, 33.01], [-7.13, 2.41, 33.08], [-3.2, 7.48, 32.16], [-6.15, 5.13, 31.7], [-4.5, 4.95, 31.54], [-6.7, 3.6, 31.13]], "relaxed_positions_A": [[-3.11, 1.75, 6.52], [-3.25, 8.68, 7.33], [-1.33, 1.84, 7.86], [-3.43, 4.35, 7.82], [-6.6, 0.21, 7.84], [-5.22, 6.69, 7.72], [-1.73, 6.49, 8.15], [-4.71, 1.4, 8.05], [-5.87, 8.52, 9.12], [-1.52, 3.29, 9.56], [-5.0, 3.01, 9.67], [-3.77, 9.38, 9.89], [-6.58, 5.46, 9.99], [-2.43, 7.47, 10.13], [-13.78, 1.04, 10.61], [-7.15, 7.99, 11.12], [-3.88, 5.97, 11.43], [-3.18, 3.23, 11.97], [-1.75, 6.46, 12.44], [-4.43, 8.59, 12.54], [-0.45, 4.52, 12.74], [-5.14, 1.29, 12.81], [-1.71, 1.03, 13.05], [-5.18, 5.47, 13.33], [-5.83, 3.1, 14.1], [-2.44, 7.54, 14.37], [-5.87, 7.27, 14.61], [-3.7, 4.04, 14.69], [-7.49, 9.67, 14.88], [-2.4, 2.11, 14.98], [-1.0, 5.33, 15.45], [-0.27, 2.59, 15.99], [-3.88, 0.6, 16.25], [-4.06, 7.54, 16.79], [-1.75, 1.08, 17.26], [-4.43, 3.21, 17.36], [-1.36, 8.84, 17.55], [-6.04, 5.61, 17.63], [-2.61, 5.34, 17.87], [-5.18, 0.09, 18.14], [-6.73, 7.41, 18.92], [-2.44, 2.16, 19.19], [-5.87, 1.89, 19.43], [-4.6, 8.36, 19.51], [-0.63, 4.29, 19.7], [-3.3, 6.42, 19.8], [-1.9, 9.65, 20.27], [-1.17, 6.9, 20.81], [-4.79, 4.91, 21.07], [-4.06, 2.17, 21.61], [-2.65, 5.39, 22.08], [-5.33, 7.52, 22.18], [-1.36, 3.46, 22.37], [-6.04, 0.23, 22.45], [-3.52, 9.66, 22.69], [-6.08, 4.41, 22.96], [-6.73, 2.03, 23.73], [-3.34, 6.47, 24.01], [-6.77, 6.21, 24.25], [-4.6, 2.98, 24.32], [-1.53, 8.61, 24.52], [-3.3, 1.04, 24.62], [-1.91, 4.28, 25.1], [-1.17, 1.53, 25.64], [-5.72, 9.23, 25.95], [-4.98, 6.51, 26.47], [-3.54, 9.72, 26.88], [-5.35, 2.1, 27.09], [-2.24, 7.78, 27.13], [-6.92, 4.55, 27.34], [-3.53, 4.27, 27.6], [-7.04, 8.74, 27.96], [-13.9, 6.02, 28.85], [-3.33, 1.02, 28.86], [-6.76, 0.91, 29.25], [-5.42, 7.31, 29.25], [-1.58, 3.09, 29.28], [-3.96, 5.54, 29.43], [-2.82, 8.5, 29.69], [-1.8, 5.74, 30.31], [-9.97, 1.75, 6.52], [-10.11, 8.68, 7.33], [-8.19, 1.84, 7.86], [-10.29, 4.35, 7.82], [-13.46, 0.21, 7.84], [-12.08, 6.69, 7.72], [-8.59, 6.49, 8.15], [-11.57, 1.4, 8.05], [-12.73, 8.52, 9.12], [-8.38, 3.29, 9.56], [-11.86, 3.01, 9.67], [-10.63, 9.38, 9.89], [-13.44, 5.46, 9.99], [-9.29, 7.47, 10.13], [-6.92, 1.04, 10.61], [-14.01, 7.99, 11.12], [-10.74, 5.97, 11.43], [-10.04, 3.23, 11.97], [-8.61, 6.46, 12.44], [-11.29, 8.59, 12.54], [-7.31, 4.52, 12.74], [-12.0, 1.29, 12.81], [-8.57, 1.03, 13.05], [-12.04, 5.47, 13.33], [-12.69, 3.1, 14.1], [-9.3, 7.54, 14.37], [-12.73, 7.27, 14.61], [-10.56, 4.04, 14.69], [-14.35, 9.67, 14.88], [-9.26, 2.11, 14.98], [-7.86, 5.33, 15.45], [-7.13, 2.59, 15.99], [-10.74, 0.6, 16.25], [-10.92, 7.54, 16.79], [-8.61, 1.08, 17.26], [-11.29, 3.21, 17.36], [-8.22, 8.84, 17.55], [-12.9, 5.61, 17.63], [-9.47, 5.34, 17.87], [-12.04, 0.09, 18.14], [-13.59, 7.41, 18.92], [-9.3, 2.16, 19.19], [-12.73, 1.89, 19.43], [-11.46, 8.36, 19.51], [-7.49, 4.29, 19.7], [-10.16, 6.42, 19.8], [-8.76, 9.65, 20.27], [-8.03, 6.9, 20.81], [-11.65, 4.91, 21.07], [-10.92, 2.17, 21.61], [-9.51, 5.39, 22.08], [-12.19, 7.52, 22.18], [-8.22, 3.46, 22.37], [-12.9, 0.23, 22.45], [-10.38, 9.66, 22.69], [-12.94, 4.41, 22.96], [-13.59, 2.03, 23.73], [-10.2, 6.47, 24.01], [-13.63, 6.21, 24.25], [-11.46, 2.98, 24.32], [-8.39, 8.61, 24.52], [-10.16, 1.04, 24.62], [-8.72, 4.29, 25.09], [-8.02, 1.55, 25.61], [-12.56, 9.21, 25.8], [-11.81, 6.51, 26.38], [-10.36, 9.7, 26.85], [-12.12, 2.1, 26.93], [-9.08, 7.83, 27.24], [-13.77, 4.42, 27.31], [-10.39, 4.3, 27.42], [-13.8, 8.62, 27.76], [-7.4, 6.26, 28.86], [-10.22, 1.08, 28.69], [-13.5, 0.78, 29.08], [-12.23, 7.41, 29.1], [-8.51, 3.18, 29.23], [-10.71, 5.76, 29.11], [-9.74, 8.71, 29.98], [-8.97, 5.86, 30.45], [-2.76, 8.04, 50.98], [-10.68, 1.01, 50.39], [-9.12, 1.53, 50.59], [-13.75, 9.16, 49.65], [-2.21, 9.13, 49.08], [-12.49, 7.98, 49.56], [-2.52, 1.93, 49.24], [-13.34, 6.59, 49.13], [-0.94, 4.21, 49.23], [-8.83, 1.9, 48.86], [-1.33, 2.77, 48.52], [-4.54, 8.72, 48.44], [-13.77, 1.73, 48.5], [-11.81, 8.6, 48.09], [-11.44, 1.1, 47.96], [-7.29, 1.02, 47.43], [-1.2, 8.18, 47.13], [-5.0, 0.78, 46.78], [-1.63, 3.25, 46.95], [-4.8, 9.26, 46.89], [-9.76, 0.87, 46.39], [-11.7, 3.09, 46.06], [-12.5, 0.35, 46.03], [-2.52, 0.28, 46.32], [-14.51, 8.87, 45.58], [-10.84, 7.57, 45.54], [-13.42, 7.57, 45.09], [-10.06, 1.22, 44.71], [-7.68, 9.46, 44.65], [-8.56, 1.96, 44.41], [-1.69, 2.26, 44.35], [-10.79, 9.31, 44.11], [-13.91, 3.01, 44.05], [-4.14, 1.51, 43.66], [-14.03, 6.39, 43.23], [-3.09, 0.21, 43.08], [-1.2, 8.94, 42.76], [-11.67, 3.98, 42.71], [-12.01, 1.15, 42.48], [-0.52, 3.35, 42.35], [-13.7, 9.55, 41.83], [-8.61, 1.01, 41.81], [-12.72, 8.23, 41.61], [-2.66, 0.91, 41.58], [-10.28, 8.02, 41.35], [-12.58, 3.15, 40.83], [-12.88, 5.42, 40.61], [-10.14, 2.94, 40.58], [-13.35, 0.46, 40.38], [-9.16, 1.62, 40.36], [-1.3, 2.97, 39.84], [-9.95, 0.32, 39.72], [-11.18, 7.19, 39.47], [-1.53, 7.07, 39.42], [-12.45, 6.12, 39.1], [-2.42, 9.62, 38.96], [-5.0, 9.66, 38.52], [-1.63, 3.3, 38.14], [-12.07, 1.85, 38.08], [-13.86, 4.05, 37.84], [-14.29, 9.2, 37.78], [-1.46, 1.7, 37.54], [-11.89, 0.25, 37.48], [-3.03, 8.44, 37.09], [-11.94, 3.62, 36.69], [-1.96, 7.09, 36.55], [-12.84, 5.85, 36.08], [-9.61, 1.23, 36.05], [-11.07, 7.93, 35.91], [-12.21, 0.63, 35.83], [-11.73, 6.64, 35.14], [-0.46, 2.71, 34.39], [-3.31, 0.75, 35.51], [-1.59, 7.74, 35.01], [-0.77, 0.41, 34.93], [-10.83, 0.08, 33.97], [-11.0, 2.38, 33.58], [-7.78, 0.23, 34.1], [-12.44, 7.28, 33.8], [-0.76, 3.65, 33.05], [-12.97, 0.02, 33.46], [-1.19, 2.72, 31.77], [-2.11, 0.09, 33.18], [-13.22, 4.64, 32.72], [-10.33, 3.37, 32.39], [-0.98, 6.86, 32.54], [-9.31, 2.28, 31.54], [-12.83, 0.44, 31.45], [-12.13, 9.65, 31.58], [-14.58, 8.65, 31.19], [-9.17, 3.2, 50.98], [-4.27, 5.86, 50.39], [-2.72, 6.38, 50.59], [-6.44, 4.31, 49.65], [-8.62, 4.29, 49.08], [-5.18, 3.13, 49.56], [-9.84, 6.78, 49.24], [-6.03, 1.74, 49.13], [-8.25, 9.06, 49.23], [-2.42, 6.74, 48.86], [-8.64, 7.62, 48.52], [-10.94, 3.87, 48.44], [-7.36, 6.57, 48.5], [-4.5, 3.75, 48.09], [-5.04, 5.95, 47.96], [-0.88, 5.87, 47.43], [-7.61, 3.33, 47.13], [-12.31, 5.63, 46.78], [-8.94, 8.09, 46.95], [-11.2, 4.41, 46.89], [-3.35, 5.71, 46.39], [-5.29, 7.94, 46.06], [-6.1, 5.2, 46.03], [-9.83, 5.13, 46.32], [-7.2, 4.02, 45.58], [-3.52, 2.72, 45.54], [-6.11, 2.72, 45.09], [-3.65, 6.06, 44.71], [-14.09, 4.61, 44.65], [-2.16, 6.81, 44.41], [-9.0, 7.11, 44.35], [-3.48, 4.46, 44.11], [-7.5, 7.86, 44.05], [-11.45, 6.36, 43.66], [-6.72, 1.54, 43.23], [-10.4, 5.05, 43.08], [-7.61, 4.1, 42.76], [-5.26, 8.82, 42.71], [-5.6, 6.0, 42.48], [-7.84, 8.2, 42.35], [-6.39, 4.7, 41.83], [-2.2, 5.86, 41.81], [-5.41, 3.38, 41.61], [-9.97, 5.76, 41.58], [-2.97, 3.17, 41.35], [-6.17, 8.0, 40.83], [-5.57, 0.57, 40.61], [-3.73, 7.78, 40.58], [-6.94, 5.31, 40.38], [-2.75, 6.46, 40.36], [-8.62, 7.82, 39.84], [-3.54, 5.17, 39.72], [-3.87, 2.35, 39.47], [-7.94, 2.22, 39.42], [-5.14, 1.27, 39.1], [-8.83, 4.78, 38.96], [-11.41, 4.81, 38.52], [-8.95, 8.15, 38.14], [-5.66, 6.7, 38.08], [-7.45, 8.9, 37.84], [-6.98, 4.35, 37.78], [-8.77, 6.55, 37.54], [-5.48, 5.1, 37.48], [-9.43, 3.6, 37.09], [-5.5, 8.51, 36.68], [-8.4, 2.19, 36.59], [-5.69, 1.22, 36.23], [-3.11, 5.92, 36.2], [-4.05, 3.35, 35.65], [-5.85, 5.57, 35.83], [-4.53, 1.82, 35.24], [-7.76, 7.4, 34.02], [-10.61, 5.46, 34.81], [-7.71, 2.96, 35.18], [-8.16, 5.23, 34.92], [-4.24, 5.3, 34.22], [-4.56, 7.71, 34.31], [-1.99, 4.71, 33.49], [-4.97, 1.85, 33.65], [-8.53, 8.58, 33.13], [-6.47, 4.67, 33.42], [-10.05, 8.16, 32.65], [-8.93, 4.05, 33.19], [-7.73, 9.0, 31.77], [-4.23, 8.64, 32.89], [-7.22, 2.38, 32.88], [-3.25, 7.48, 32.1], [-6.26, 5.22, 31.56], [-4.61, 5.01, 31.67], [-6.72, 3.67, 31.0]], "largest_force_eV_per_A": 0.117}, "notes_on_the_results": {"warnings": ["PrCuS₂'s bare levels, and so the dipole, are those of its partly filled plane, and may be far from a real surface's. So may the line-up, where the crystals hardly bond.", "Bi₂Se₃O₁₀'s bare levels, and so the dipole, are those of its partly filled plane, and may be far from a real surface's. So may the line-up, where the crystals hardly bond.", "The joined cell has rearranged, moving an atom of O in Bi₂Se₃O₁₀ by 1.6 Å, and another search could end elsewhere.", "Relaxation hadn't settled in the joined cell (0.12 eV/Å).", "The comparison with measurements had no search of the whole zone, and took every spin–orbit shift from r²SCAN, so it doesn't test how the edges of Bi₂Se₃O₁₀ are found here."]}, "run_times": ["structure search with the learned potential PET-MAD and D3 (340 atoms): 1,684 s on 16 vCPUs (AMD EPYC).", "r²SCAN+rVV10 potentials and edges of a bulk crystal in our DFT code, 2 runs (16 to 30 atoms): 12 to 13 s each on 16 vCPUs (AMD EPYC).", "HSE06 band edges of a bulk crystal in our DFT code (16 atoms): 38 s on 16 vCPUs (Intel Xeon).", "HSE06 band edges of a bulk crystal in our DFT code (30 atoms): 10 s on 60 vCPUs (AMD EPYC).", "r²SCAN+rVV10 relaxation of a slab in our DFT code, 5 runs (160 to 340 atoms): 251 to 3,938 s each on 16 vCPUs (Intel Xeon).", "r²SCAN+rVV10 single point of a slab in our DFT code, 3 runs (160 to 340 atoms): 180 to 1,100 s each on 16 vCPUs (Intel Xeon).", "HSE06 band edges of PrCuS₂, at listed points and over the zone, in our DFT code (16 atoms): 20 s on 16 vCPUs (AMD EPYC).", "HSE06 band edges of Bi₂Se₃O₁₀, at listed points and over the zone, in our DFT code (30 atoms): 31 s on 16 vCPUs (Intel Xeon).", "HSE06 band edges of Bi₂Se₃O₁₀ over the zone, without and with spin–orbit coupling, each started from r²SCAN, in our DFT code (30 atoms): 659 s on 16 vCPUs (Intel Xeon)."]}